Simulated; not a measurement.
{"reaction": "Pt(CH3)2(cod) + Br → Pt(CH2)(CH3)(cod) + HBr", "what": "Abstraction in the gas: Br takes H from C.", "abbreviations": {"cod": "1,5-cyclooctadiene, C8H12"}, "about": "One reaction of two uncharged molecules in the gas. The first is a precursor for atomic layer or chemical vapour deposition, a fragment of one or the product of its earlier exchanges, and the other a co-reactant, etchant, by-product or radical that it may meet. Such reactions run where doses overlap, and are only analogues of those on a surface. The reaction was listed by rule, so the same pair may react faster in another way, and its molecules may never have been made. Each is taken as a monomer, though some, such as BH3 and many of Al's, dimerise. Formulas show which atoms are joined, and no multiple bonds.", "method": {"program": "PySCF 2.15.1, in Gaussian basis sets with density fitting. Elements beyond Kr have scalar-relativistic core potentials, and lighter ones no relativity.", "search": "The learned potential OrbMol-v2 searched each molecule's shapes, conformers and spins. It sought the path from random guesses with the bonds half made, and by drawing the free molecules together, and followed each saddle down on both sides. Isomers of one complex are taken to interconvert freely.", "structures": "The lowest few forms of each molecule and the lowest path's saddles were relaxed in ωB97X-D3(BJ), in def2-TZVP with def2-SVP on C and H. So were that path's intermediates, and the reactants' complex and the deepest one where the potential binds them by over 34 kJ/mol, in one whole spin. That functional also gave the harmonic vibrations (by finite differences), the dipoles, the Mayer bond orders and the Hirshfeld charges, whose free atoms are spherical, spin-restricted Hartree–Fock ones.", "energies": "Single points on those structures in def2-TZVPD, with no counterpoise correction. ωB97M-V is the main method, and each molecule has the spin that is lowest in it. Open shells are unrestricted, and so is a singlet saddle, pair's complex or molecule with a partly filled d shell, where ωB97X-D3(BJ) finds that lower. Those states were tested for stability only in that functional, from which the others start. The d⁰ molecules of Cr, Ru and Os were tested too, unless a doubt says otherwise, but are taken as open shells only where all four functionals prefer that by 8 kJ/mol or more, since exact exchange favours it. Other singlet molecules are restricted and untested. r²SCAN has no exact exchange, and usually puts barriers too low. Spin–orbit coupling is left out, but for the levels of free O, OH and halogen atoms, which are from separate first-order PBE0 runs in our DFT code.", "thermal_terms": "Ideal gases at 1 bar, of rigid rotors with unscaled harmonic vibrations, each in one conformer. The entropy of modes under about 100 cm⁻¹ is damped by Grimme's formula. All the methods share these terms.", "rates": "Transition-state theory from the free reactants over each saddle, with Eckart's tunnelling. That is in series with their meeting, as hard spheres 5 Å across, and with the products' parting, by detailed balance with such a meeting (or for a single product, with its falling apart at kT/h). They're forward rates, in the limit of high pressure, with any complex in a steady state. An error of 10 kJ/mol changes one eightfold at 300 °C. The shared entropies' error can be tenfold too, and isn't in the spread."}, "known_errors": ["Against measurements on small molecules, ωB97M-V missed three of our five marks. Its reaction enthalpies are off by 7 kJ/mol on average (8%) in 27 cases with no transition metal, which passed, and by 20 (24%) in 14 with one, which missed. Its 16 rates of abstraction are off threefold on average, which passed. Its 12 other rates are off twentyfold, and their changes between like cases by 106%, which missed. The worst are its only two of transition metals: Ti(NMe2)4 with NH3 is ten million times too slow, for no known reason, and Fe(CO)4 with H2, which changes spin, 20,000 times too fast. Its 20 activation energies are off by 7 kJ/mol (42%), which missed. In that order CCSD(T), which lacks that Ti case, is off by 6%, 16%, elevenfold, eightfold and 21%. Four more cases have no calculated rate. Nearly all the rates are of silanes and germanes, and none is of Mo, W, Ru, Rh or Ir, nor of an exchange between centres, a silylation, an addition to an oxo or a transfer of O.", "In 47 random cases with a rate, most of them small, a separate search from other random starts gave one over ten times higher in 1 (2%), by 300,000 times, and over ten times lower in 2.", "DFT refines only the potential's lowest saddle for a stage, unless that fails. "], "molecules": {"Pt(CH3)2(cod)": {"spin": "singlet", "reacting_bonds": ["C–H 1.10 Å, order 0.96"], "charges_e": ["Pt +0.36", "C -0.27"], "dipole_D": 3.82, "symmetry_number": 2}, "Br": {"spin": "doublet", "dipole_D": 0.0, "symmetry_number": 1}, "Pt(CH2)(CH3)(cod)": {"spin": "doublet", "charges_e": ["Pt +0.35"], "dipole_D": 3.78, "symmetry_number": 1}, "HBr": {"spin": "singlet", "reacting_bonds": ["Br–H 1.42 Å, order 0.99"], "charges_e": ["Br -0.10"], "dipole_D": 0.95, "symmetry_number": 1}}, "reaction_enthalpy_at_298_K_kJ_mol": {"ωB97M-V": 46.7, "PW6B95-D3(BJ)": 39.1, "PBE0-D3(BJ)": 32.8, "r²SCAN-D4": 18.7, "range": "28.0 kJ/mol, 82% of their mean size", "signs": "agree"}, "of_which_zero_point_kJ_mol": -18.3, "reaction_entropy_at_298_K_J_mol_K": 31.1, "ωB97M-V_reaction_free_energy_at_1_bar_kJ_mol": {"100 °C": 35.0, "200 °C": 31.6, "300 °C": 28.0, "400 °C": 24.4}, "paths": [{"whole_spin": "doublet", "tries": 224, "path": "The lowest found. A lower one may exist.", "stages": [{"saddle_between": "the reactants' complex and the products' complex, by descents in DFT", "imaginary_mode_cm-1": "40i", "enthalpy_over_the_free_reactants_at_298_K_kJ_mol": {"ωB97M-V": 15.1, "PW6B95-D3(BJ)": 7.6, "PBE0-D3(BJ)": -4.1, "r²SCAN-D4": -17.2, "range": "32.3 kJ/mol, 294% of their mean size", "signs": "differ"}, "of_which_zero_point_kJ_mol": -14.8, "entropy_at_298_K_J_mol_K": -115.1, "parting": ["C–H 2.37 Å, order 0.04"], "forming": ["Br–H 1.45 Å, order 0.84"], "charge_on_the_first_reactants_atoms_e": 0.15, "spin_on_them": 0.97, "structure_Å": "Pt 0.00 0.00 0.00; C -0.50 -0.72 -1.78; H -0.03 -2.36 -0.14; H -1.56 -0.81 -2.09; H 0.22 -1.05 -2.54; C 1.96 -0.30 -0.55; H 2.64 -0.26 0.32; H 2.26 0.50 -1.25; H 2.11 -1.26 -1.06; C -2.06 -0.37 0.82; H -2.49 -1.10 0.12; C -2.00 0.95 0.41; H -2.37 1.18 -0.60; C -1.83 2.14 1.35; H -2.41 2.99 0.95; H -2.30 1.90 2.32; C -0.37 2.57 1.53; H -0.08 3.23 0.69; H -0.27 3.19 2.45; C 0.63 1.43 1.57; H 1.65 1.70 1.28; C 0.45 0.21 2.19; H 1.33 -0.42 2.32; C -0.77 -0.17 3.03; H -1.15 0.73 3.53; H -0.43 -0.84 3.83; C -1.88 -0.88 2.23; H -1.64 -1.95 2.16; H -2.84 -0.81 2.77; Br 0.02 -3.71 0.38"}], "lowest_complexes_found": [{"what": "the reactants' complex", "enthalpy_over_the_free_reactants_at_298_K_kJ_mol": {"ωB97M-V": -97.6, "PW6B95-D3(BJ)": -104.0, "PBE0-D3(BJ)": -106.2, "r²SCAN-D4": -116.3, "range": "18.7 kJ/mol, 18% of their mean size", "signs": "agree"}, "entropy_at_298_K_J_mol_K": -120.5, "parting": ["C–H 1.10 Å, order 0.94"], "forming": ["Br–H 3.02 Å, order 0.00"], "other_bonds_between_the_two": ["Pt–Br 2.59 Å, order 0.73"], "charge_on_the_first_reactants_atoms_e": 0.29, "spin_on_them": 0.67}]}], "rates": {"°C": [100, 200, 300, 400], "log10_rate_constant_cm3_per_molecule_and_s": {"ωB97M-V": [-14.8, -14.0, -13.6, -13.3], "PW6B95-D3(BJ)": [-13.8, -13.2, -12.9, -12.7], "PBE0-D3(BJ)": [-12.6, -12.0, -11.9, -11.8], "r²SCAN-D4": [-10.7, -10.6, -10.7, -10.8], "range": [4.1, 3.4, 2.9, 2.5]}, "ωB97M-V_log10_chance_per_collision": [-5.3, -4.5, -4.1, -3.8], "ωB97M-V_limited_at_300_°C_by": "a saddle", "ωB97M-V_tunnelling_factor_at_the_highest_saddle": [1.0, 1.0, 1.0, 1.0]}, "run_times": ["search over shapes, conformers and spins, with the learned potential OrbMol-v2, 2 runs (28 to 29 atoms): 115 to 180 s each on 16 vCPUs (AMD EPYC).", "ωB97X-D3(BJ) relaxations and vibrations, and single points in four functionals, in PySCF, 2 runs (28 to 29 atoms): 2,460 to 5,111 s each on 8 vCPUs (AMD EPYC).", "ωB97X-D3(BJ) relaxations and vibrations, and single points in four functionals, in PySCF, 2 runs (1 to 2 atoms): 7 to 10 s each on 4 vCPUs (AMD EPYC).", "search over shapes, conformers and spins, with the learned potential OrbMol-v2 (2 atoms): 14 s on 4 vCPUs (AMD EPYC).", "search for a reaction's path, with the learned potential OrbMol-v2, 2 runs (30 atoms): 1,522 to 2,241 s each on 16 vCPUs (AMD EPYC).", "ωB97X-D3(BJ) saddle search and vibrations, and single points in four functionals, in PySCF (30 atoms): 15,247 s on 16 vCPUs (AMD EPYC).", "ωB97X-D3(BJ) relaxation of a complex, its vibrations, and single points in four functionals, in PySCF (30 atoms): 6,172 s on 16 vCPUs (Intel Xeon)."]}